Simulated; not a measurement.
{"material": "I4/mmm Ba₄Sb₂O(001) on C2/c Ba₂ZnO₃(001)", "family": "junctions of semiconductors and insulators", "design": {"substrate": "Ba2ZnO3", "film": "Ba4Sb2O", "fit": 1}, "method": "One abrupt interface between two stoichiometric slabs in vacuum, at 0 K, with the film strained to the substrate. Indices are on the axes of each space group's standard setting. Each crystal was relaxed beforehand in r²SCAN+rVV10 in VASP. The learned potential PET-MAD ranked its faces and endings, and with D3 chose the arrangement, and but for magnetic metals and some other magnets set the film's thinning and inner displacements and each slab's far face, which DFT holds as they are. r²SCAN+rVV10 in our DFT code (PAW, 480 eV, dipole correction) relaxed up to 6 Å on each side of the interface, and the same atoms of each slab alone, for up to three pairs of endings. The values are those of the pair with the highest work of separation less the cost of its two cuts, which is the potential's less what the bare slabs gain in DFT. Band edges are those of the unstrained bulk crystals in HSE06, plus any spin–orbit shift from r²SCAN in VASP, lined up by the atoms' potentials in each slab's middle, and followed to the interface along any field there.", "check_against_measurements": {"summary": "The valence offsets were compared with published measurements on 103 pairs, whatever face was measured, and the conduction offsets on 40, many of them derived from measured gaps. They were 0.91 and 0.93 eV off (root mean square). Half of the valence offsets were within 0.38 eV, but 19 missed by over 1 eV, and the worst by 3.9 eV. Sorted afterwards, those with a face that is said to be made neutral by a partly filled plane, or with a warning of a field, did no better than predicting no change, and those with a gap of over 6 eV were about 1.2 eV off. The work and the dipole are unchecked. About a fifth of the library was added after this comparison: most of its magnets, ordered alloys and semimetals, every crystal of over 24 atoms, and those with Pr, Nd or a noble gas.", "properties": {"valence offset": {"bar": "missed, with a mean error in a change of 0.92 eV, against a bar of 0.35 and 1.76 for predicting no change", "least_change_taken_as_resolved": "0.95 eV"}, "conduction offset": {"bar": "missed, with a mean error in a change of 0.70 eV, against a bar of 0.35 and 1.42 for predicting no change", "least_change_taken_as_resolved": "0.95 eV"}}}, "known_limit": "Our DFT code often warns that a k-mesh, which is shifted off Γ, lacks the crystal's symmetry. For 107 bulk crystals with that warning, the HSE06 gaps were within 0.1 eV of VASP's. Its effect on the slabs is untested.", "warnings": ["Nothing tests how far the two crystals would react in time, or whether this interface could be grown. Other faces, endings or oxygen contents can give very different values."], "substrate": {"formula": "Ba2ZnO3", "space_group": "C2/c", "lattice_lengths_A": [5.803, 11.328, 12.557], "face": "(001)", "cells_in_the_ending": 1, "outer_planes_before_relaxing": "O, Ba at 0.5 Å, BaO at 1.4 Å, Zn at 1.6 Å", "on_the_relaxed_bare_face": "each element's outermost atom lies at a depth of 0.0 Å for O, 0.3 Å for Ba and 1.3 Å for Zn", "hse06_gap_eV": 4.47, "r2scan_rvv10_gap_without_spin_orbit_coupling_eV": 3.44, "spin_orbit_coupling_included": true, "bare_ionisation_energy_eV": 5.21, "bare_electron_affinity_eV": 0.74}, "film": {"formula": "Ba4Sb2O", "space_group": "I4/mmm", "lattice_lengths_A": [5.251, 5.251, 18.231], "face": "(001)", "cells_in_the_ending": 1, "outer_planes_before_relaxing": "Ba, Sb at 0.6 Å", "on_the_relaxed_bare_face": "each element's outermost atom lies at a depth of 0.0 Å for Ba, 0.6 Å for Sb and 2.6 Å for O", "note": "The lattice lengths are the unstrained crystal's, and the bare levels the strained film's.", "hse06_gap_eV": 0.96, "r2scan_rvv10_gap_without_spin_orbit_coupling_eV": 0.91, "spin_orbit_coupling_included": true, "bare_ionisation_energy_eV": 3.29, "bare_electron_affinity_eV": 2.33}, "fit": "5 cells of Ba₄Sb₂O(001) on 4 of Ba₂ZnO₃(001), with [120] along [010], in 131.5 Å² and 249 atoms; the film is strained by −1.2% and −3.5% in the plane and +1.7% along its normal", "values": {"valence_offset_eV": 3.18, "conduction_offset_eV": -0.33, "work_of_separation_J_per_m2": 0.92, "shortest_distance_across_A": 2.43, "interface_dipole_eV": 1.26, "alignment": "straddling (type I), with the lower conduction edge in Ba₄Sb₂O and the higher valence edge in Ba₄Sb₂O"}, "standard_errors": {}, "definitions": {"valence_offset_eV": "The film's valence edge less the substrate's.", "conduction_offset_eV": "The film's conduction edge less the substrate's.", "work_of_separation_J_per_m2": "The energy to part the interface into two relaxed slabs, with the film still strained.", "shortest_distance_across_A": "The shortest distance between an atom of the substrate and one of the film.", "interface_dipole_eV": "How far joining raises the film's levels against the substrate's, from where a common vacuum level puts them."}, "search": ["the learned potential PET-MAD, with D3's dispersion, relaxed 32 placings, and has a work of separation of 0.94 J/m² for this one", "Ba₂ZnO₃ ends, before relaxing and in one cell of its face, in O, Ba at 0.5 Å, BaO at 1.4 Å, Zn at 1.6 Å", "Ba₄Sb₂O ends, before relaxing and in one cell of its face, in Ba, Sb at 0.6 Å"], "other_endings": [], "bonding": "shortest distance across 2.43 Å (Ba–O, the film's atom first); contacts within 1.17 times their covalent radii and 0.7 Å of both atoms' shortest: Ba–O 4.6 per nm² at 2.43–3.14 Å, Ba–Zn 0.8 per nm² at 3.25 Å, Sb–Ba 3.8 per nm² at 3.44–3.99 Å, Ba–Ba 0.8 per nm² at 3.69 Å", "structure": {"cell_A": [[0.0, 11.328, 0.0], [-11.606, 0.0, 0.0], [0.0, 0.0, 60.48]], "symbols": "O Ba O Ba Zn O O Zn Ba O Ba O O Ba O Ba Zn O O Zn Ba O Ba O O Ba O Ba Zn O O Zn Ba O Ba O O Ba O Ba Zn O O Zn Ba O Ba O O Ba O Ba Zn O O Zn Ba O Ba O O Ba O Ba Zn O O Zn Ba O Ba O O Ba O Ba Zn O O Zn Ba O Ba O O Ba O Ba Zn O O Zn Ba O Ba O O Ba O Ba Zn O O Zn Ba O Ba O O Ba O Ba Zn O O Zn Ba O Ba O O Ba O Ba Zn O O Zn Ba O Ba O O Ba O Ba Zn O O Zn Ba O Ba O Ba Sb Ba Ba O Sb Ba Ba Sb Ba Ba O Sb Ba Ba Sb Ba Ba O Sb Ba Ba Sb Ba Ba O Sb Ba Ba Sb Ba Ba O Sb Ba Ba Sb Ba Ba O Sb Ba Ba Sb Ba Ba O Sb Ba Ba Sb Ba Ba O Sb Ba Ba Sb Ba Ba O Sb Ba Ba Sb Ba Ba O Sb Ba Ba Sb Ba Ba O Sb Ba Ba Sb Ba Ba O Sb Ba Ba Sb Ba Ba O Sb Ba Ba Sb Ba Ba O Sb Ba Ba Sb Ba Ba O Sb Ba", "substrate_atoms": 144, "positions_from_the_learned_potential_A": [[-2.2, 10.02, 7.87], [-5.53, 9.94, 8.18], [-5.79, 7.61, 9.03], [-2.57, 7.99, 9.24], [-5.45, 5.69, 9.2], [-3.8, 5.61, 10.33], [-3.84, 10.24, 10.36], [-8.0, 5.65, 11.45], [-5.12, 7.97, 11.63], [-1.95, 7.58, 11.84], [-2.21, 10.14, 12.55], [-5.27, 10.21, 13.09], [-4.96, 6.78, 13.95], [-8.0, 6.84, 14.46], [-2.5, 9.39, 15.18], [-5.1, 9.0, 15.43], [-2.21, 11.31, 15.57], [-0.57, 11.3, 16.65], [-6.37, 6.74, 16.65], [-4.73, 11.31, 17.74], [-1.84, 9.0, 17.87], [-4.44, 9.39, 18.12], [-4.74, 6.84, 18.84], [-7.79, 6.78, 19.35], [-1.68, 10.21, 20.22], [-4.74, 10.12, 20.69], [-5.05, 7.58, 21.47], [-1.75, 7.98, 21.63], [-4.77, 5.64, 21.83], [-3.14, 5.72, 22.9], [-3.14, 10.17, 22.91], [-7.28, 5.68, 24.11], [-4.39, 7.95, 23.96], [-6.88, 7.59, 24.29], [-1.49, 9.87, 25.04], [-4.71, 10.08, 25.56], [-10.9, 4.36, 7.87], [-2.62, 4.28, 8.18], [-2.89, 1.95, 9.03], [-11.28, 2.32, 9.24], [-2.55, 0.02, 9.2], [-0.9, 11.28, 10.33], [-0.94, 4.57, 10.36], [-5.1, 11.31, 11.45], [-2.22, 2.31, 11.63], [-10.65, 1.92, 11.84], [-10.91, 4.48, 12.55], [-2.36, 4.55, 13.09], [-2.06, 1.12, 13.95], [-5.1, 1.18, 14.46], [-11.2, 3.73, 15.18], [-2.2, 3.34, 15.43], [-10.91, 5.64, 15.57], [-9.27, 5.63, 16.65], [-3.47, 1.08, 16.65], [-1.83, 5.64, 17.74], [-10.55, 3.34, 17.87], [-1.54, 3.73, 18.12], [-1.84, 1.18, 18.84], [-4.89, 1.12, 19.35], [-10.38, 4.55, 20.22], [-1.83, 4.47, 20.72], [-2.14, 1.92, 21.54], [-10.55, 2.32, 21.62], [-1.87, 11.32, 21.86], [-0.26, 11.3, 22.95], [-0.19, 4.54, 22.92], [-4.38, 11.27, 24.04], [-1.3, 2.32, 24.22], [-3.87, 1.76, 24.63], [-10.19, 4.33, 25.11], [-1.81, 4.56, 25.42], [-8.0, 10.02, 7.87], [-11.33, 9.94, 8.18], [-11.59, 7.61, 9.03], [-8.38, 7.99, 9.24], [-11.25, 5.69, 9.2], [-9.6, 5.61, 10.33], [-9.64, 10.24, 10.36], [-2.2, 5.65, 11.45], [-10.92, 7.97, 11.63], [-7.75, 7.58, 11.84], [-8.01, 10.14, 12.55], [-11.07, 10.21, 13.09], [-10.76, 6.78, 13.95], [-2.2, 6.84, 14.46], [-8.3, 9.39, 15.18], [-10.9, 9.0, 15.43], [-8.01, 11.31, 15.57], [-6.37, 11.3, 16.65], [-0.57, 6.74, 16.65], [-10.54, 11.31, 17.74], [-7.64, 9.0, 17.87], [-10.24, 9.39, 18.12], [-10.54, 6.84, 18.84], [-1.98, 6.78, 19.35], [-7.48, 10.21, 20.22], [-10.52, 10.15, 20.74], [-10.76, 7.59, 21.5], [-7.67, 7.95, 21.66], [-10.52, 5.66, 21.86], [-8.93, 5.67, 23.01], [-8.89, 10.26, 22.97], [-1.46, 5.71, 23.93], [-10.1, 7.95, 24.22], [-1.07, 7.57, 24.32], [-7.29, 9.99, 25.1], [-10.52, 10.16, 25.44], [-5.1, 4.36, 7.87], [-8.43, 4.28, 8.18], [-8.69, 1.95, 9.03], [-5.47, 2.32, 9.24], [-8.35, 0.02, 9.2], [-6.7, 11.28, 10.33], [-6.74, 4.57, 10.36], [-10.9, 11.31, 11.45], [-8.02, 2.31, 11.63], [-4.85, 1.92, 11.84], [-5.11, 4.48, 12.55], [-8.17, 4.55, 13.09], [-7.86, 1.12, 13.95], [-10.91, 1.18, 14.46], [-5.4, 3.73, 15.18], [-8.0, 3.34, 15.43], [-5.11, 5.64, 15.57], [-3.47, 5.63, 16.65], [-9.27, 1.08, 16.65], [-7.63, 5.64, 17.74], [-4.74, 3.34, 17.87], [-7.34, 3.73, 18.12], [-7.64, 1.18, 18.84], [-10.69, 1.12, 19.35], [-4.58, 4.55, 20.22], [-7.63, 4.46, 20.72], [-7.89, 1.91, 21.47], [-4.71, 2.29, 21.67], [-7.63, 11.31, 21.83], [-6.02, 0.02, 22.98], [-6.0, 4.54, 22.95], [-10.21, 0.08, 24.01], [-7.36, 2.23, 24.06], [-9.89, 2.0, 24.17], [-4.33, 4.29, 25.05], [-7.61, 4.31, 25.46], [-10.4, 10.57, 52.61], [-6.92, 0.37, 52.02], [-4.6, 10.57, 49.54], [-5.76, 2.64, 49.57], [-3.44, 1.51, 49.96], [-6.92, 0.38, 46.87], [-3.43, 1.51, 46.25], [-6.92, 0.37, 43.34], [-10.4, 10.57, 42.73], [-5.76, 2.64, 40.16], [-4.6, 10.57, 40.16], [-6.92, 0.38, 40.16], [-3.43, 1.51, 37.6], [-6.91, 0.38, 36.98], [-10.4, 10.57, 34.08], [-6.92, 0.37, 33.46], [-4.56, 10.59, 30.99], [-5.73, 2.62, 30.94], [-3.44, 1.51, 31.42], [-7.03, 0.43, 28.31], [-3.91, 0.86, 27.13], [-3.44, 1.51, 52.61], [-11.56, 2.64, 52.02], [-9.24, 1.51, 49.54], [-10.4, 4.9, 49.57], [-8.08, 3.77, 49.96], [-11.56, 2.64, 46.87], [-8.07, 3.77, 46.25], [-11.56, 2.64, 43.34], [-3.44, 1.51, 42.73], [-10.4, 4.91, 40.16], [-9.24, 1.51, 40.16], [-11.56, 2.64, 40.16], [-8.08, 3.77, 37.6], [-11.56, 2.64, 36.98], [-3.43, 1.51, 34.08], [-11.56, 2.64, 33.46], [-9.28, 1.54, 30.94], [-10.43, 4.91, 30.82], [-8.06, 3.8, 31.09], [-11.58, 2.64, 28.26], [-7.83, 3.94, 27.87], [-1.12, 6.04, 52.61], [-9.24, 7.17, 52.02], [-6.92, 6.04, 49.54], [-8.08, 9.44, 49.57], [-5.76, 8.3, 49.96], [-9.24, 7.17, 46.87], [-5.75, 8.3, 46.25], [-9.24, 7.17, 43.34], [-1.12, 6.04, 42.73], [-8.08, 9.44, 40.16], [-6.92, 6.04, 40.16], [-9.24, 7.17, 40.16], [-5.76, 8.31, 37.6], [-9.23, 7.17, 36.98], [-1.11, 6.04, 34.08], [-9.24, 7.17, 33.46], [-6.94, 6.07, 30.99], [-8.12, 9.44, 30.83], [-5.74, 8.34, 30.55], [-9.28, 7.19, 28.16], [-5.59, 8.32, 27.91], [-5.76, 8.3, 52.61], [-2.28, 9.43, 52.02], [-11.56, 8.3, 49.54], [-1.12, 0.37, 49.57], [-10.4, 10.57, 49.96], [-2.27, 9.44, 46.87], [-10.4, 10.57, 46.25], [-2.27, 9.44, 43.34], [-5.76, 8.3, 42.73], [-1.11, 0.38, 40.16], [-11.56, 8.3, 40.16], [-2.27, 9.44, 40.16], [-10.4, 10.57, 37.6], [-2.27, 9.44, 36.98], [-5.75, 8.3, 34.08], [-2.28, 9.44, 33.46], [-11.55, 8.27, 30.9], [-1.12, 0.41, 30.9], [-10.41, 10.56, 31.19], [-2.24, 9.39, 28.49], [-10.39, 10.67, 27.79], [-8.08, 3.77, 52.61], [-4.6, 4.9, 52.02], [-2.27, 3.77, 49.54], [-3.44, 7.17, 49.57], [-1.12, 6.04, 49.96], [-4.6, 4.91, 46.87], [-1.11, 6.04, 46.25], [-4.59, 4.91, 43.34], [-8.08, 3.77, 42.73], [-3.43, 7.17, 40.16], [-2.27, 3.77, 40.16], [-4.59, 4.91, 40.16], [-1.11, 6.04, 37.6], [-4.59, 4.91, 36.98], [-8.08, 3.77, 34.08], [-4.6, 4.9, 33.46], [-2.25, 3.72, 30.85], [-3.39, 7.13, 30.98], [-1.12, 6.0, 31.33], [-4.57, 4.91, 28.46], [-1.31, 5.91, 27.43]], "relaxed_positions_A": [[-2.2, 10.02, 7.87], [-5.53, 9.94, 8.18], [-5.79, 7.61, 9.03], [-2.57, 7.99, 9.24], [-5.45, 5.69, 9.2], [-3.8, 5.61, 10.33], [-3.84, 10.24, 10.36], [-8.0, 5.65, 11.45], [-5.12, 7.97, 11.63], [-1.95, 7.58, 11.84], [-2.21, 10.14, 12.55], [-5.27, 10.21, 13.09], [-4.96, 6.78, 13.95], [-8.0, 6.84, 14.46], [-2.5, 9.39, 15.18], [-5.1, 9.0, 15.43], [-2.21, 11.31, 15.57], [-0.57, 11.3, 16.65], [-6.37, 6.74, 16.65], [-4.73, 11.31, 17.74], [-1.84, 9.0, 17.87], [-4.44, 9.39, 18.12], [-4.74, 6.84, 18.84], [-7.79, 6.78, 19.35], [-1.68, 10.21, 20.22], [-4.73, 10.13, 20.72], [-5.04, 7.6, 21.45], [-1.76, 7.99, 21.66], [-4.76, 5.67, 21.83], [-3.11, 5.74, 22.88], [-3.11, 10.18, 22.91], [-7.28, 5.68, 24.13], [-4.37, 7.96, 24.02], [-6.85, 7.59, 24.29], [-1.48, 9.92, 25.06], [-4.72, 10.1, 25.54], [-10.9, 4.36, 7.87], [-2.62, 4.28, 8.18], [-2.89, 1.95, 9.03], [-11.28, 2.32, 9.24], [-2.55, 0.02, 9.2], [-0.9, 11.28, 10.33], [-0.94, 4.57, 10.36], [-5.1, 11.31, 11.45], [-2.22, 2.31, 11.63], [-10.65, 1.92, 11.84], [-10.91, 4.48, 12.55], [-2.36, 4.55, 13.09], [-2.06, 1.12, 13.95], [-5.1, 1.18, 14.46], [-11.2, 3.73, 15.18], [-2.2, 3.34, 15.43], [-10.91, 5.64, 15.57], [-9.27, 5.63, 16.65], [-3.47, 1.08, 16.65], [-1.83, 5.64, 17.74], [-10.55, 3.34, 17.87], [-1.54, 3.73, 18.12], [-1.84, 1.18, 18.84], [-4.89, 1.12, 19.35], [-10.38, 4.55, 20.22], [-1.83, 4.49, 20.74], [-2.13, 1.94, 21.5], [-10.55, 2.33, 21.64], [-1.85, 11.34, 21.86], [-0.23, 11.34, 22.93], [-0.18, 4.57, 22.92], [-4.38, 11.28, 24.02], [-1.34, 2.34, 24.21], [-3.88, 1.78, 24.58], [-10.21, 4.31, 25.12], [-1.8, 4.57, 25.43], [-8.0, 10.02, 7.87], [-11.33, 9.94, 8.18], [-11.59, 7.61, 9.03], [-8.38, 7.99, 9.24], [-11.25, 5.69, 9.2], [-9.6, 5.61, 10.33], [-9.64, 10.24, 10.36], [-2.2, 5.65, 11.45], [-10.92, 7.97, 11.63], [-7.75, 7.58, 11.84], [-8.01, 10.14, 12.55], [-11.07, 10.21, 13.09], [-10.76, 6.78, 13.95], [-2.2, 6.84, 14.46], [-8.3, 9.39, 15.18], [-10.9, 9.0, 15.43], [-8.01, 11.31, 15.57], [-6.37, 11.3, 16.65], [-0.57, 6.74, 16.65], [-10.54, 11.31, 17.74], [-7.64, 9.0, 17.87], [-10.24, 9.39, 18.12], [-10.54, 6.84, 18.84], [-1.98, 6.78, 19.35], [-7.48, 10.21, 20.22], [-10.51, 10.16, 20.77], [-10.76, 7.6, 21.46], [-7.66, 7.96, 21.7], [-10.51, 5.68, 21.86], [-8.91, 5.69, 22.98], [-8.86, 10.28, 22.97], [-1.46, 5.74, 23.95], [-10.11, 7.93, 24.26], [-1.07, 7.61, 24.29], [-7.29, 9.98, 25.12], [-10.49, 10.15, 25.44], [-5.1, 4.36, 7.87], [-8.43, 4.28, 8.18], [-8.69, 1.95, 9.03], [-5.47, 2.32, 9.24], [-8.35, 0.02, 9.2], [-6.7, 11.28, 10.33], [-6.74, 4.57, 10.36], [-10.9, 11.31, 11.45], [-8.02, 2.31, 11.63], [-4.85, 1.92, 11.84], [-5.11, 4.48, 12.55], [-8.17, 4.55, 13.09], [-7.86, 1.12, 13.95], [-10.91, 1.18, 14.46], [-5.4, 3.73, 15.18], [-8.0, 3.34, 15.43], [-5.11, 5.64, 15.57], [-3.47, 5.63, 16.65], [-9.27, 1.08, 16.65], [-7.63, 5.64, 17.74], [-4.74, 3.34, 17.87], [-7.34, 3.73, 18.12], [-7.64, 1.18, 18.84], [-10.69, 1.12, 19.35], [-4.58, 4.55, 20.22], [-7.63, 4.49, 20.75], [-7.9, 1.93, 21.44], [-4.71, 2.3, 21.69], [-7.62, 11.33, 21.83], [-5.98, 0.06, 22.91], [-5.99, 4.56, 22.94], [-10.19, 0.09, 24.03], [-7.35, 2.22, 24.06], [-9.88, 2.01, 24.15], [-4.36, 4.29, 25.06], [-7.6, 4.29, 25.45], [-10.41, 10.56, 52.6], [-6.93, 0.36, 52.01], [-4.6, 10.56, 49.53], [-5.77, 2.63, 49.56], [-3.45, 1.5, 49.96], [-6.92, 0.36, 46.86], [-3.44, 1.49, 46.24], [-6.92, 0.36, 43.34], [-10.41, 10.56, 42.72], [-5.76, 2.63, 40.16], [-4.6, 10.56, 40.16], [-6.92, 0.36, 40.15], [-3.44, 1.5, 37.6], [-6.92, 0.36, 36.98], [-10.4, 10.56, 34.07], [-6.92, 0.36, 33.45], [-4.57, 10.58, 30.99], [-5.72, 2.61, 30.93], [-3.44, 1.49, 31.4], [-7.04, 0.41, 28.3], [-3.92, 0.84, 27.12], [-3.45, 1.49, 52.6], [-11.57, 2.62, 52.01], [-9.24, 1.49, 49.53], [-10.41, 4.89, 49.56], [-8.09, 3.76, 49.96], [-11.57, 2.63, 46.86], [-8.08, 3.76, 46.24], [-11.56, 2.63, 43.34], [-3.44, 1.49, 42.72], [-10.41, 4.89, 40.16], [-9.24, 1.49, 40.16], [-11.57, 2.63, 40.15], [-8.08, 3.76, 37.6], [-11.56, 2.63, 36.98], [-3.44, 1.49, 34.07], [-11.57, 2.63, 33.45], [-9.28, 1.53, 30.96], [-10.44, 4.9, 30.81], [-8.06, 3.79, 31.02], [-11.57, 2.63, 28.21], [-7.84, 3.92, 27.89], [-1.12, 6.02, 52.6], [-9.25, 7.15, 52.01], [-6.92, 6.02, 49.53], [-8.09, 9.42, 49.56], [-5.77, 8.29, 49.96], [-9.24, 7.16, 46.86], [-5.76, 8.29, 46.24], [-9.24, 7.16, 43.34], [-1.12, 6.02, 42.72], [-8.08, 9.42, 40.16], [-6.92, 6.02, 40.16], [-9.24, 7.16, 40.15], [-5.76, 8.29, 37.6], [-9.24, 7.16, 36.98], [-1.12, 6.02, 34.07], [-9.25, 7.16, 33.45], [-6.93, 6.05, 31.01], [-8.12, 9.43, 30.85], [-5.75, 8.32, 30.54], [-9.3, 7.18, 28.1], [-5.63, 8.29, 27.94], [-5.77, 8.29, 52.6], [-2.29, 9.42, 52.01], [-11.57, 8.29, 49.53], [-1.13, 0.36, 49.56], [-10.41, 10.56, 49.96], [-2.28, 9.42, 46.86], [-10.4, 10.56, 46.24], [-2.28, 9.42, 43.34], [-5.76, 8.29, 42.72], [-1.12, 0.36, 40.16], [-11.57, 8.29, 40.16], [-2.28, 9.42, 40.15], [-10.4, 10.56, 37.6], [-2.28, 9.42, 36.98], [-5.76, 8.29, 34.07], [-2.28, 9.42, 33.45], [-11.56, 8.25, 30.91], [-1.14, 0.38, 30.89], [-10.42, 10.55, 31.13], [-2.25, 9.35, 28.45], [-10.41, 10.65, 27.82], [-8.09, 3.76, 52.6], [-4.61, 4.89, 52.01], [-2.28, 3.76, 49.53], [-3.45, 7.16, 49.56], [-1.13, 6.03, 49.96], [-4.6, 4.89, 46.86], [-1.12, 6.03, 46.24], [-4.6, 4.89, 43.34], [-8.09, 3.76, 42.72], [-3.44, 7.16, 40.16], [-2.28, 3.76, 40.16], [-4.6, 4.89, 40.15], [-1.12, 6.03, 37.6], [-4.6, 4.89, 36.98], [-8.08, 3.76, 34.07], [-4.6, 4.89, 33.45], [-2.26, 3.7, 30.86], [-3.39, 7.12, 30.99], [-1.12, 5.98, 31.3], [-4.57, 4.91, 28.43], [-1.31, 5.89, 27.46]], "largest_force_eV_per_A": 0.015}, "run_times": ["structure search with the learned potential PET-MAD and D3 (249 atoms): 471 s on 16 vCPUs (AMD EPYC).", "r²SCAN+rVV10 potentials and edges of a bulk crystal in our DFT code, 2 runs (7 to 24 atoms): 7 to 14 s each on 16 vCPUs (AMD EPYC).", "HSE06 band edges of a bulk crystal in our DFT code (24 atoms): 9 s on 60 vCPUs (AMD EPYC).", "HSE06 band edges of a bulk crystal in our DFT code (7 atoms): 7 s on 16 vCPUs (AMD EPYC).", "r²SCAN+rVV10 relaxation of a slab in our DFT code, 3 runs (105 to 249 atoms): 134 to 1,989 s each on 16 vCPUs (Intel Xeon).", "r²SCAN+rVV10 single point of a slab in our DFT code, 3 runs (105 to 249 atoms): 67 to 475 s each on 16 vCPUs (AMD EPYC, Intel Xeon)."]}